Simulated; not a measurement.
{"property": "local vibrational modes of a defect", "host": "rhombohedral LaAlO₃", "formula": "LaAlO3", "defect": "N on a site of O paired with N on a site of O", "symbol": "N_O–N_O", "charge": "0", "space_group_of_the_host": "R-3c", "series": ["Local modes of N on a site of O paired with another defect, in rhombohedral LaAlO₃", "Local modes of N_O–N_O in rhombohedral LaAlO₃, by charge", "Local modes of N_O–N_O(0) across hosts"], "method": "Every value is calculated by DFT, and not measured, in the plane-wave PAW program VASP 6.6.1, and is in the meta-GGA r²SCAN unless it's under another method's name. The cell has 80 sites, on the lattice of r²SCAN in our DFT code, with one mean-value k-point, a cutoff of 500 eV and the PAW files Al, La_GW, N_GW_new and O_GW_new. Each run began with a rough one in PBEsol. The form and spin that it starts from were the lowest at this charge in HSE06, in a search of many sites, shapes and spins in our DFT code, on an earlier build, in which this charge is stable for some Fermi levels. That leaves out states whose carrier spreads into the host's bands. Such a search misses a lower form in about 4% of cases. r²SCAN relaxed that start, and moved each light atom (N#2 and N#1) by ±0.02 Å along three axes. The other force constants began as the perfect supercell's in r²SCAN, with guessed springs for new bonds. Those that a local mode needs were then calculated, by further moves along it, until at least 95% of it lay along calculated moves. That analysis is by our own code. To compare methods, the screened hybrid HSE06 and the GGAs PBEsol and RPBE were each set to relax the defect in that cell, and to move it there along the highest of those modes, up to three (only the highest of a degenerate set), allowing for a small change in their shape. All keep that one lattice. Each method's own would change its values. There is no dispersion term, spin–orbit coupling, temperature or zero-point expansion of the lattice.", "lab_check": "For modes of heavier atoms, r²SCAN passed a check against 45 measured lines in semiconductors, with none in an oxide. It found no mode for one. Its harmonic values of the rest were 2.0% off on average and 9% at worst, and its changes between defects in one host were 8% off, with the right sign in 269 of the 270 that were over 3%. HSE06 was about 2% off, and PBEsol and RPBE 3 to 4% too low. Over both H and heavier atoms, 45 isotope shifts were 4.6% off. Most of the measured lines were read in abstracts, reviews and tables, and no mode in a gap of the host's bands was among them.", "known_error": "In 95 defects in oxides, nitrides and other crystals with wide gaps, a cell of about twice this size changed local modes by 0.5% on average and 2.6% at most, but for one that relaxed otherwise. A 2×2×2 k-mesh changed those of about 120 defects by 0.2% on average and 3% at most. Harder PAW files at 950 eV changed 115 defects' modes by 0.5% on average and 7% at most. Moving every atom changed three defects' by at most 0.2%. A mode near a band's edge can count as local in one cell and not in another, and one can be missed if it's weakly localised, above all in a gap, or if it lies mostly on a displaced neighbour. Under 1,000 cm⁻¹ HSE06's values, which come from its forces, are now and then rough. ", "definitions": "A local mode here lies outside the perfect crystal's phonon bands (over 1% above their top, or in a gap and 2.5% clear of them), and has at least 30% of its kinetic energy on the light atoms and their neighbours. The defect's other atoms may have modes of their own, which are given apart, and only where they were calculated and lie over 2% above the bands. The point group is that of the atoms within about 3 Å of the defect, to 0.05 Å. Modes that it makes degenerate are given as one, at their mean, since the cell's shape and its k-points can split them, and can lower the point group too. Wavenumbers are harmonic unless they're called anharmonic, and are for each element's commonest isotope. Whether a mode shows in infrared absorption or Raman scattering isn't calculated. A light atom's force constants and own wavenumbers are with every other atom held, along its three principal axes, and aren't lines of a spectrum. Its quartiles are those of the wavenumbers among which its kinetic energy along that axis is shared once all atoms move. Inside the host's bands these are rough, since they rest mostly on the perfect crystal's force constants, and are no sharp lines. A small v is a vacancy.", "notes": ["In the search this charge was stable over less than 0.15 eV of Fermi levels in HSE06, so it may not occur in equilibrium."], "structure_in_r²SCAN": {"shape": "One N lies 0.41 Å from a 6-fold site of O, with 1 N at 1.65 Å, 2 Al at 1.90 to 2.07 Å and 4 La at 2.56 to 2.86 Å. One N lies 0.68 Å from a 6-fold site of O, with 1 N at 1.65 Å, 1 Al at 1.86 Å and 2 La at 2.33 to 2.37 Å. Those two atoms are 1.65 Å apart.", "point_group": "C1", "atoms_Å": {"N#1": "0.000 0.000 0.000", "N#2": "-0.168 -0.923 1.361", "Al#3": "1.586 -0.622 0.831", "Al#4": "-1.354 0.891 -1.284", "La#5": "-1.350 1.003 1.931", "La#6": "-1.317 -2.172 -0.298", "La#7": "1.399 2.456 -0.204", "La#8": "1.395 -0.657 -2.413", "O#9": "2.884 0.021 -0.248"}, "largest_force_left_eV/Å": 0.004}, "electrons_in_r²SCAN": {"net_spin_μB": 0, "least_gap_within_one_spin_at_the_k_point_eV": 3.49, "energies_of_other_net_spins_above_it_unrelaxed_eV": {"2 μB": 3.16}}, "top_of_the_host's_phonon_bands_in_r²SCAN": "767 cm⁻¹, from the force constants of a perfect cell of 160 sites. Those lack the long-range field of the longest longitudinal optical waves, which may lie higher, or in a gap. Without that field a gap among the optical bands can also close, and a mode in it then isn't listed.", "local_modes": [{"r²SCAN_wavenumber_cm⁻¹": 820, "degeneracy": 1, "lies": "7% above the host's phonon bands", "shares_of_its_kinetic_energy": {"Al#3": 0.29, "N#2": 0.17, "O#9": 0.17, "N#1": 0.14}, "moves_for_a_longest_of_1": {"N#1": "-0.69 0.37 -0.51", "N#2": "-0.86 -0.25 0.45", "Al#3": "0.96 -0.01 -0.05", "O#9": "-0.67 -0.38 0.53"}, "changes_of_bonds_with_those_moves": {"N#1–N#2": 1.15, "N#2–Al#3": 1.9, "N#2–La#5": -0.34, "N#2–La#6": -0.23, "N#1–Al#3": 1.7, "N#1–Al#4": -0.91, "N#1–La#5": -0.12}, "isotopes_in_r²SCAN": [{"change": "¹⁵N in place of ¹⁴N at N#2 and N#1", "wavenumber_cm⁻¹": 813, "shift_cm⁻¹": -6.5}], "by_method_cm⁻¹": {"r²SCAN": 820, "HSE06": 827, "PBEsol": 804, "RPBE": 810}, "methods'_range_as_%_of_their_mean": 2.7}], "modes_above_the_bands_on_the_defect's_other_atoms": [{"r²SCAN_wavenumber_cm⁻¹": 794, "atom_with_the_largest_share": "O (32%), 2.9 Å from the nearest light atom, with Al at 1.81 Å, Al at 1.87 Å, La at 2.54 Å, La at 2.69 Å and La at 2.71 Å"}], "light_atoms_in_r²SCAN": [{"atom": "N#2", "neighbours_Å": {"N#1": 1.653, "Al#3": 1.858, "La#5": 2.33, "La#6": 2.373}, "principal_axes": [{"axis": "-0.95 -0.09 0.31", "force_constant_eV/Å²": 22.1, "own_wavenumber_cm⁻¹": 655, "quartiles_cm⁻¹": [530, 680, 770]}, {"axis": "0.06 0.89 0.45", "force_constant_eV/Å²": 13.5, "own_wavenumber_cm⁻¹": 512, "quartiles_cm⁻¹": [490, 500, 580]}, {"axis": "-0.32 0.45 -0.84", "force_constant_eV/Å²": 8.48, "own_wavenumber_cm⁻¹": 406, "quartiles_cm⁻¹": [210, 350, 500]}]}, {"atom": "N#1", "neighbours_Å": {"N#2": 1.653, "Al#3": 1.896, "Al#4": 2.068, "La#6": 2.558, "La#5": 2.561, "La#7": 2.833, "La#8": 2.863}, "principal_axes": [{"axis": "-0.83 0.32 -0.45", "force_constant_eV/Å²": 23.7, "own_wavenumber_cm⁻¹": 678, "quartiles_cm⁻¹": [630, 680, 790]}, {"axis": "0.56 0.47 -0.68", "force_constant_eV/Å²": 10.6, "own_wavenumber_cm⁻¹": 453, "quartiles_cm⁻¹": [250, 500, 540]}, {"axis": "0.01 0.82 0.57", "force_constant_eV/Å²": 8.74, "own_wavenumber_cm⁻¹": 412, "quartiles_cm⁻¹": [350, 410, 480]}]}], "bonds_by_method_Å": {"N#1–N#2": {"r²SCAN": 1.653, "HSE06": 1.613, "PBEsol": 1.611, "RPBE": 1.659}}, "host_crystal": {"primitive_cell_Å": ["-2.6844 1.5498 4.3704", "-2.6844 -1.5498 -4.3704", "0.0000 -3.0997 4.3704"], "supercell_matrices": {"80 sites": [[0, 0, 2], [2, 0, 0], [0, 2, 0]]}}, "run_times": ["r²SCAN relaxation, force constants and local modes, in VASP, in the small cell, begun again by direct minimisation as density mixing had failed (80 atoms): 25,180 s on 16 vCPUs (AMD EPYC).", "HSE06 relaxation and displacements, in VASP, in the small cell (80 atoms): 4,106 s on 32 vCPUs (Intel Xeon).", "PBEsol relaxation and displacements, in VASP, in the small cell (80 atoms): 2,133 s on 16 vCPUs (Intel Xeon).", "RPBE relaxation and displacements, in VASP, in the small cell (80 atoms): 1,532 s on 16 vCPUs (Intel Xeon).", "r²SCAN single point at another spin, in VASP, in the small cell (80 atoms): 309 s on 16 vCPUs (AMD EPYC)."]}